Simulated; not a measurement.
{"formula": "ZrTaIr6", "space_group": "P4/mmm", "property": "orbital make-up of the electronic states", "method": {"name": "r²SCAN, with Löwdin's projections of the states", "program": "our DFT code", "known_error": "In our tests on 61 crystals, our DFT code and VASP agreed within 0.05 eV on a centre and 1 point on a share nine times in ten, but another choice of orbitals often changes a share by 10 to 60% of itself, and typically moves a centre by 0.1 eV, or by 0.3 for an early metal's d and 0.7 for a metal's p."}, "notes": ["Our DFT code projects the states on free atoms' orbitals, made orthogonal by Löwdin's method, and our own script averages over energy, so counts and shares are approximate.", "A shell's centre is the mean energy of the middle 80% of its filled states, over all its element's atoms, and its marks are the means around their 10% and 90% points. Its count includes its share of the bonds, so a formally empty shell has one too.", "Energies are from the Fermi level, and states are counted down to −12 eV, or −17 for Zr 4d and Ta 5d. A shell may have gaps between its marks, so its centre is a mean and needn't be a level. Weight in a distant band can pull a mark far out, and the centre too.", "Densities of states are of both spins, and are converged to about 5%, except beside narrow peaks and in dips. Those at the Fermi level are averaged over about 0.1 eV, so beside a steep edge they take in its tail.", "The rest of the states lies in shells that aren't named, such as most elements' outer s, or in no orbital, as between the atoms. Most metals' empty p shells aren't projected on, so their neighbours' counts and shares take in part of that weight.", "These states are calculated without spin–orbit coupling, which would split Ir 5d and Ta 5d."], "values": {"filled_shells": {"Zr 4d": {"electrons_per_atom": 3.1, "centre_eV": -3.36, "lower_mark_eV": -6.2, "upper_mark_eV": -0.9}, "Ta 5d": {"electrons_per_atom": 3.9, "centre_eV": -3.65, "lower_mark_eV": -6.3, "upper_mark_eV": -0.9}, "Ir 5d": {"electrons_per_atom": 7.9, "centre_eV": -3.29, "lower_mark_eV": -5.8, "upper_mark_eV": -0.9}}, "states_at_the_fermi_level_per_eV_per_atom": 0.44, "mean_states_per_eV_per_atom_in_ranges_from_the_fermi_level": {"−1.5 to 0 eV": 0.96, "−0.3 to 0 eV": 0.56, "0 to 0.3 eV": 0.39, "0 to 1.5 eV": 0.38}, "shares_at_the_fermi_level_percent": {"Ir 5d": 77, "Ta 5d": 6, "Zr 4d": 4, "the rest": 14}, "states_at_the_fermi_level_per_eV_per_atom_of_its_element": {"Zr 4d": 0.14, "Ta 5d": 0.2, "Ir 5d": 0.45}}, "structure": {"cell": {"a": 5.557, "c": 3.92}, "sites": [["Zr", "1a", 0, 0, 0], ["Ta", "1c", 0.5, 0.5, 0], ["Ir", "2f", 0, 0.5, 0], ["Ir", "4k", 0.2552, 0.2552, 0.5]], "relaxed_in": "r²SCAN", "starting_structure": "a guess, made by putting other elements into another crystal's structure, and relaxing or resizing it with learned potentials"}, "ground_state": {"method": "r²SCAN", "program": "our DFT code", "energy_above_hull_meV_per_atom": 0, "magnetic_order": "none"}, "notes_on_the_results": {"notes": ["Within 1.5 eV of the Fermi level the density of states, per eV and atom and averaged over about 0.1 eV, is highest (1.37) at −1.40 eV. Within 1.5 eV of the Fermi level it is lowest (0.27) at the upper end of that range.", "The remaining notes are on the crystal's structure and ground state.", "An estimate puts this formula's other structure higher. It rests on a stored DFT result in our DFT code's r²SCAN."]}, "run_times": {"this_property": ["Our DFT code, r²SCAN single point with density of states (8 atoms, 441 k-points, 2,448-point k-mesh for the density of states): 13 s on 16 vCPUs (AMD EPYC)."]}}